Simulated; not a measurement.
{"material": "P2₁/c Ag₂SiS₃(10-1) on P6₃/mmc Al₅C₃N(0001)", "family": "junctions of semiconductors and insulators", "design": {"substrate": "Al5C3N", "film": "Ag2SiS3", "fit": 1}, "method": "One abrupt interface between two stoichiometric slabs in vacuum, at 0 K, with the film strained to the substrate. Indices are on the axes of each space group's standard setting. Each crystal was relaxed beforehand in r²SCAN+rVV10 in VASP. The learned potential PET-MAD ranked its faces and endings, and with D3 chose the arrangement, and but for magnetic metals and some other magnets set the film's thinning and inner displacements and each slab's far face, which DFT holds as they are. r²SCAN+rVV10 in our DFT code (PAW, 480 eV, dipole correction) relaxed up to 6 Å on each side of the interface, and the same atoms of each slab alone, for up to three pairs of endings. The values are those of the pair with the highest work of separation less the cost of its two cuts, which is the potential's less what the bare slabs gain in DFT. Band edges are those of the unstrained bulk crystals in HSE06, plus any spin–orbit shift from r²SCAN in VASP, lined up by the atoms' potentials in each slab's middle, and followed to the interface along any field there.", "check_against_measurements": {"summary": "The valence offsets were compared with published measurements on 103 pairs, whatever face was measured, and the conduction offsets on 40, many of them derived from measured gaps. They were 0.91 and 0.93 eV off (root mean square). Half of the valence offsets were within 0.38 eV, but 19 missed by over 1 eV, and the worst by 3.9 eV. Sorted afterwards, those with a face that is said to be made neutral by a partly filled plane, or with a warning of a field, did no better than predicting no change, and those with a gap of over 6 eV were about 1.2 eV off. The work and the dipole are unchecked. About a fifth of the library was added after this comparison: most of its magnets, ordered alloys and semimetals, every crystal of over 24 atoms, and those with Pr, Nd or a noble gas.", "properties": {"valence offset": {"bar": "missed, with a mean error in a change of 0.92 eV, against a bar of 0.35 and 1.76 for predicting no change", "least_change_taken_as_resolved": "0.95 eV"}, "conduction offset": {"bar": "missed, with a mean error in a change of 0.70 eV, against a bar of 0.35 and 1.42 for predicting no change", "least_change_taken_as_resolved": "0.95 eV"}}}, "warnings": ["Nothing tests how far the two crystals would react in time, or whether this interface could be grown. Other faces, endings or oxygen contents can give very different values."], "caution": "Some of these results are doubtful; see the notes after them.", "substrate": {"formula": "Al5C3N", "space_group": "P6_3/mmc", "lattice_lengths_A": [3.322, 3.322, 20.757], "face": "(0001)", "cells_in_the_ending": 1, "outer_planes_before_relaxing": "AlC, Al at 2.2 Å", "on_the_relaxed_bare_face": "each element's outermost atom lies at a depth of 0.0 Å for Al, 0.2 Å for C and 8.4 Å for N", "hse06_gap_eV": 2.3, "r2scan_rvv10_gap_without_spin_orbit_coupling_eV": 1.8, "spin_orbit_coupling_included": false, "bare_ionisation_energy_eV": 4.83, "bare_electron_affinity_eV": 2.53}, "film": {"formula": "Ag2SiS3", "space_group": "P2_1/c", "lattice_lengths_A": [6.587, 6.612, 13.043], "face": "(10-1)", "cells_in_the_ending": 1, "outer_planes_before_relaxing": "Ag, S₂ at 0.7 Å, SiS at 1.4 Å, Ag₂ at 2.5 Å (the cut goes through a plane of S₃, and leaves it partly filled, with S₂)", "on_the_relaxed_bare_face": "each element's outermost atom lies at a depth of 0.0 Å for S, 0.1 Å for Ag and 0.8 Å for Si", "note": "The lattice lengths are the unstrained crystal's, and the bare levels the strained film's.", "hse06_gap_eV": 2.51, "r2scan_rvv10_gap_without_spin_orbit_coupling_eV": 1.82, "spin_orbit_coupling_included": true, "bare_ionisation_energy_eV": 6.54, "bare_electron_affinity_eV": 4.04}, "fit": "1 cell of Ag₂SiS₃(10-1) on 8 of Al₅C₃N(0001), with [010] along [11-20], in 76.5 Å² and 216 atoms; the film is strained by +0.5% and −0.3% in the plane and +0.0% along its normal", "values": {"valence_offset_eV": -1.48, "conduction_offset_eV": -1.27, "work_of_separation_J_per_m2": 0.41, "shortest_distance_across_A": 2.31, "interface_dipole_eV": 0.24, "alignment": "staggered (type II), with the lower conduction edge in Ag₂SiS₃ and the higher valence edge in Al₅C₃N"}, "standard_errors": {}, "definitions": {"valence_offset_eV": "The film's valence edge less the substrate's.", "conduction_offset_eV": "The film's conduction edge less the substrate's.", "work_of_separation_J_per_m2": "The energy to part the interface into two relaxed slabs, with the film still strained.", "shortest_distance_across_A": "The shortest distance between an atom of the substrate and one of the film.", "interface_dipole_eV": "How far joining raises the film's levels against the substrate's, from where a common vacuum level puts them."}, "search": ["the learned potential PET-MAD, with D3's dispersion, relaxed 32 placings of 2 pairs of endings, and has a work of separation of 0.44 J/m² for this one", "Al₅C₃N ends, before relaxing and in one cell of its face, in AlC, Al at 2.2 Å", "Ag₂SiS₃ ends, before relaxing and in one cell of its face, in Ag, S₂ at 0.7 Å, SiS at 1.4 Å, Ag₂ at 2.5 Å (the cut goes through a plane of S₃, and leaves it partly filled, with S₂)"], "other_endings": ["in the same DFT with Al₅C₃N ending in AlN, AlC at 2.1 Å, which ranks 0.11 J/m² behind: valence offset −1.21 eV, conduction offset −1.00 eV, dipole +0.07 eV and work of separation 0.30 J/m², with a bare ionisation energy of 5.27 eV for Al₅C₃N and Ag–N nearest across (its joined cell's furthest atom, of Ag, moved 0.60 Å)"], "bonding": "shortest distance across 2.31 Å (Ag–C, the film's atom first); contacts within 1.17 times their covalent radii and 0.7 Å of both atoms' shortest: Ag–C 1.3 per nm² at 2.31 Å, Ag–Al 2.6 per nm² at 2.66–2.75 Å", "structure": {"cell_A": [[6.645, 0.0, 0.0], [0.0, 11.509, 0.0], [0.0, 0.0, 56.0]], "symbols": "Al N Al C Al C Al C Al Al N Al C Al C Al C Al Al N Al C Al C Al C Al Al N Al C Al C Al C Al Al N Al C Al C Al C Al Al N Al C Al C Al C Al Al N Al C Al C Al C Al Al N Al C Al C Al C Al Al N Al C Al C Al C Al Al N Al C Al C Al C Al Al N Al C Al C Al C Al Al N Al C Al C Al C Al Al N Al C Al C Al C Al Al N Al C Al C Al C Al Al N Al C Al C Al C Al Al N Al C Al C Al C Al Ag S S S Si Ag Ag Ag Si S S S S S S Si Ag Ag Ag Ag Si S S S S S S Si Ag Ag Ag Ag Si S S S S S S Si Ag Ag Ag Ag Si S S S S S S Si Ag Ag Ag Ag Si S S S S S S Si Ag Ag Ag Si S S S Ag", "substrate_atoms": 144, "positions_from_the_learned_potential_A": [[1.66, 0.96, 7.31], [0.0, 11.51, 7.17], [0.0, 11.5, 9.2], [1.66, 0.96, 9.52], [1.66, 0.96, 11.44], [0.0, 0.0, 12.43], [-0.0, 1.92, 13.42], [-0.0, 1.92, 15.33], [0.0, 0.0, 15.63], [-0.0, 1.92, 17.62], [0.0, 0.0, 17.62], [0.0, 0.0, 19.61], [-0.0, 1.92, 19.9], [0.01, 1.93, 21.82], [0.0, 0.0, 22.79], [1.66, 0.96, 23.8], [1.66, 0.95, 25.74], [6.64, 11.5, 25.97], [4.98, 0.96, 7.31], [3.32, 11.51, 7.17], [3.32, 11.5, 9.2], [4.99, 0.96, 9.52], [4.98, 0.96, 11.44], [3.32, 0.0, 12.43], [3.32, 1.92, 13.42], [3.32, 1.92, 15.33], [3.32, 0.0, 15.63], [3.32, 1.92, 17.62], [3.32, 0.0, 17.62], [3.32, 0.0, 19.61], [3.32, 1.92, 19.9], [3.32, 1.93, 21.81], [3.31, 11.51, 22.79], [4.98, 0.96, 23.78], [4.97, 0.92, 25.69], [3.32, 11.49, 25.97], [3.32, 3.83, 7.31], [1.66, 2.87, 7.17], [1.66, 2.87, 9.2], [3.32, 3.83, 9.52], [3.32, 3.84, 11.44], [1.66, 2.88, 12.43], [1.66, 4.8, 13.42], [1.66, 4.8, 15.33], [1.66, 2.88, 15.63], [1.66, 4.8, 17.62], [1.66, 2.88, 17.62], [1.66, 2.88, 19.61], [1.66, 4.8, 19.9], [1.67, 4.79, 21.82], [1.68, 2.88, 22.82], [3.37, 3.84, 23.84], [3.36, 3.83, 25.81], [1.66, 2.87, 25.98], [1.66, 6.71, 7.31], [0.0, 5.75, 7.17], [0.0, 5.75, 9.2], [1.66, 6.71, 9.52], [1.66, 6.71, 11.44], [-0.0, 5.75, 12.43], [6.64, 7.67, 13.42], [6.64, 7.67, 15.33], [-0.0, 5.75, 15.63], [6.64, 7.67, 17.62], [-0.0, 5.75, 17.62], [-0.0, 5.75, 19.61], [6.64, 7.67, 19.9], [6.64, 7.68, 21.8], [6.64, 5.75, 22.78], [1.6, 6.71, 23.81], [1.6, 6.71, 25.74], [6.6, 5.74, 26.17], [0.0, 3.83, 7.31], [4.99, 2.87, 7.17], [4.98, 2.87, 9.2], [0.0, 3.83, 9.52], [0.0, 3.84, 11.44], [4.98, 2.88, 12.43], [4.98, 4.8, 13.42], [4.98, 4.8, 15.33], [4.98, 2.88, 15.63], [4.98, 4.8, 17.62], [4.98, 2.88, 17.62], [4.98, 2.88, 19.61], [4.98, 4.8, 19.9], [4.98, 4.79, 21.81], [4.98, 2.88, 22.8], [6.64, 3.86, 23.82], [0.01, 3.83, 25.74], [5.05, 2.8, 26.11], [4.98, 6.71, 7.31], [3.32, 5.75, 7.17], [3.32, 5.75, 9.2], [4.99, 6.71, 9.52], [4.98, 6.71, 11.44], [3.32, 5.75, 12.43], [3.32, 7.67, 13.42], [3.32, 7.67, 15.33], [3.32, 5.75, 15.63], [3.32, 7.67, 17.62], [3.32, 5.75, 17.62], [3.32, 5.75, 19.61], [3.32, 7.67, 19.9], [3.31, 7.66, 21.82], [3.32, 5.74, 22.82], [5.01, 6.71, 23.79], [4.97, 6.72, 25.7], [3.29, 5.82, 25.91], [3.32, 9.59, 7.31], [1.66, 8.63, 7.17], [1.66, 8.63, 9.2], [3.32, 9.59, 9.52], [3.32, 9.59, 11.44], [1.66, 8.63, 12.43], [1.66, 10.55, 13.42], [1.66, 10.55, 15.33], [1.66, 8.63, 15.63], [1.66, 10.55, 17.62], [1.66, 8.63, 17.62], [1.66, 8.63, 19.61], [1.66, 10.55, 19.9], [1.66, 10.55, 21.81], [1.65, 8.63, 22.79], [3.31, 9.58, 23.8], [3.3, 9.58, 25.74], [1.64, 8.62, 25.99], [0.0, 9.59, 7.31], [4.99, 8.63, 7.17], [4.98, 8.63, 9.2], [0.0, 9.59, 9.52], [0.0, 9.59, 11.44], [4.98, 8.63, 12.43], [4.98, 10.55, 13.42], [4.98, 10.55, 15.33], [4.98, 8.63, 15.63], [4.98, 10.55, 17.62], [4.98, 8.63, 17.62], [4.98, 8.63, 19.61], [4.98, 10.55, 19.9], [4.98, 10.54, 21.81], [4.98, 8.64, 22.78], [6.64, 9.59, 23.8], [6.63, 9.59, 25.74], [4.97, 8.63, 25.97], [0.58, 7.93, 48.69], [2.79, 6.95, 48.75], [2.12, 10.41, 48.83], [5.36, 9.34, 48.13], [3.22, 8.86, 48.02], [1.26, 11.42, 46.77], [1.7, 6.45, 46.43], [5.41, 1.73, 45.68], [5.39, 9.08, 45.99], [3.27, 8.82, 45.79], [2.91, 1.49, 45.61], [3.39, 4.88, 45.42], [6.38, 7.37, 45.23], [6.11, 10.83, 45.02], [0.15, 3.57, 44.79], [2.32, 3.29, 44.67], [1.76, 10.11, 44.26], [4.72, 6.05, 43.64], [4.15, 0.56, 43.46], [0.49, 7.87, 42.84], [0.18, 3.33, 42.6], [2.34, 3.06, 42.48], [2.89, 7.34, 42.28], [2.52, 10.83, 42.05], [5.84, 1.62, 41.91], [6.22, 5.11, 41.69], [5.66, 9.39, 41.48], [3.5, 9.12, 41.36], [3.81, 4.58, 41.13], [0.98, 0.49, 40.37], [1.44, 6.33, 40.31], [5.26, 2.24, 39.54], [5.56, 9.22, 39.31], [3.41, 8.95, 39.19], [2.86, 1.72, 38.99], [3.23, 5.21, 38.76], [6.55, 7.51, 38.63], [6.18, 11.0, 38.39], [0.09, 3.77, 38.19], [2.24, 3.5, 38.07], [1.94, 10.48, 37.84], [4.76, 6.39, 37.08], [4.31, 0.72, 37.02], [0.49, 8.15, 36.26], [0.18, 3.61, 36.02], [2.34, 3.33, 35.9], [2.89, 7.61, 35.7], [2.52, 11.11, 35.47], [5.84, 1.9, 35.33], [6.22, 5.39, 35.11], [5.66, 9.67, 34.9], [3.5, 9.39, 34.78], [3.81, 4.86, 34.55], [0.77, 0.59, 33.95], [1.38, 6.68, 33.78], [5.05, 2.62, 33.14], [5.65, 9.44, 32.71], [3.49, 9.15, 32.58], [2.74, 1.92, 32.45], [3.03, 5.38, 32.15], [0.11, 7.87, 31.95], [6.25, 11.21, 31.74], [6.56, 3.94, 31.65], [2.05, 3.66, 31.47], [2.12, 11.01, 31.72], [5.01, 6.34, 31.05], [4.45, 1.18, 30.72], [6.55, 3.82, 29.46], [2.01, 3.32, 29.33], [5.43, 2.24, 28.68], [6.0, 5.69, 28.68], [3.86, 4.4, 28.03]], "relaxed_positions_A": [[1.66, 0.96, 7.31], [0.0, 11.51, 7.17], [0.0, 11.5, 9.2], [1.66, 0.96, 9.52], [1.66, 0.96, 11.44], [0.0, 0.0, 12.43], [0.0, 1.92, 13.42], [0.0, 1.92, 15.33], [0.0, 0.0, 15.63], [0.0, 1.92, 17.62], [0.0, 0.0, 17.62], [0.0, 0.0, 19.61], [0.0, 1.92, 19.9], [0.01, 1.92, 21.82], [0.01, 0.0, 22.8], [1.67, 0.95, 23.81], [1.67, 0.96, 25.74], [6.65, 11.51, 25.98], [4.98, 0.96, 7.31], [3.32, 11.51, 7.17], [3.32, 11.5, 9.2], [4.99, 0.96, 9.52], [4.98, 0.96, 11.44], [3.32, 0.0, 12.43], [3.32, 1.92, 13.42], [3.32, 1.92, 15.33], [3.32, 0.0, 15.63], [3.32, 1.92, 17.62], [3.32, 0.0, 17.62], [3.32, 0.0, 19.61], [3.32, 1.92, 19.9], [3.32, 1.93, 21.82], [3.32, 11.51, 22.8], [4.99, 0.95, 23.78], [4.98, 0.93, 25.69], [3.33, 11.5, 25.96], [3.32, 3.83, 7.31], [1.66, 2.87, 7.17], [1.66, 2.87, 9.2], [3.32, 3.83, 9.52], [3.32, 3.84, 11.44], [1.66, 2.88, 12.43], [1.66, 4.8, 13.42], [1.66, 4.8, 15.33], [1.66, 2.88, 15.63], [1.66, 4.8, 17.62], [1.66, 2.88, 17.62], [1.66, 2.88, 19.61], [1.66, 4.8, 19.9], [1.67, 4.8, 21.82], [1.68, 2.89, 22.83], [3.36, 3.84, 23.83], [3.36, 3.84, 25.78], [1.66, 2.87, 25.96], [1.66, 6.71, 7.31], [0.0, 5.75, 7.17], [0.0, 5.75, 9.2], [1.66, 6.71, 9.52], [1.66, 6.71, 11.44], [0.0, 5.75, 12.43], [6.64, 7.67, 13.42], [6.64, 7.67, 15.33], [0.0, 5.75, 15.63], [6.64, 7.67, 17.62], [0.0, 5.75, 17.62], [0.0, 5.75, 19.61], [6.64, 7.67, 19.9], [6.65, 7.68, 21.81], [6.65, 5.76, 22.79], [1.62, 6.71, 23.81], [1.62, 6.71, 25.74], [6.61, 5.75, 26.11], [0.0, 3.83, 7.31], [4.99, 2.87, 7.17], [4.98, 2.87, 9.2], [0.0, 3.83, 9.52], [0.0, 3.84, 11.44], [4.98, 2.88, 12.43], [4.98, 4.8, 13.42], [4.98, 4.8, 15.33], [4.98, 2.88, 15.63], [4.98, 4.8, 17.62], [4.98, 2.88, 17.62], [4.98, 2.88, 19.61], [4.98, 4.8, 19.9], [4.99, 4.79, 21.81], [4.99, 2.89, 22.81], [6.65, 3.86, 23.81], [0.02, 3.84, 25.74], [5.05, 2.81, 26.02], [4.98, 6.71, 7.31], [3.32, 5.75, 7.17], [3.32, 5.75, 9.2], [4.99, 6.71, 9.52], [4.98, 6.71, 11.44], [3.32, 5.75, 12.43], [3.32, 7.67, 13.42], [3.32, 7.67, 15.33], [3.32, 5.75, 15.63], [3.32, 7.67, 17.62], [3.32, 5.75, 17.62], [3.32, 5.75, 19.61], [3.32, 7.67, 19.9], [3.32, 7.67, 21.82], [3.32, 5.75, 22.82], [5.01, 6.72, 23.79], [4.99, 6.73, 25.7], [3.31, 5.83, 25.92], [3.32, 9.59, 7.31], [1.66, 8.63, 7.17], [1.66, 8.63, 9.2], [3.32, 9.59, 9.52], [3.32, 9.59, 11.44], [1.66, 8.63, 12.43], [1.66, 10.55, 13.42], [1.66, 10.55, 15.33], [1.66, 8.63, 15.63], [1.66, 10.55, 17.62], [1.66, 8.63, 17.62], [1.66, 8.63, 19.61], [1.66, 10.55, 19.9], [1.66, 10.55, 21.81], [1.66, 8.63, 22.81], [3.32, 9.59, 23.81], [3.32, 9.58, 25.74], [1.65, 8.63, 25.98], [0.0, 9.59, 7.31], [4.99, 8.63, 7.17], [4.98, 8.63, 9.2], [0.0, 9.59, 9.52], [0.0, 9.59, 11.44], [4.98, 8.63, 12.43], [4.98, 10.55, 13.42], [4.98, 10.55, 15.33], [4.98, 8.63, 15.63], [4.98, 10.55, 17.62], [4.98, 8.63, 17.62], [4.98, 8.63, 19.61], [4.98, 10.55, 19.9], [4.98, 10.54, 21.81], [4.99, 8.64, 22.8], [6.65, 9.6, 23.81], [6.65, 9.59, 25.75], [4.98, 8.63, 25.96], [0.55, 7.91, 48.78], [2.76, 6.93, 48.85], [2.09, 10.39, 48.92], [5.33, 9.33, 48.23], [3.19, 8.85, 48.12], [1.22, 11.41, 46.86], [1.67, 6.44, 46.52], [5.38, 1.72, 45.77], [5.36, 9.06, 46.08], [3.23, 8.8, 45.88], [2.87, 1.48, 45.7], [3.36, 4.86, 45.52], [6.34, 7.36, 45.32], [6.07, 10.81, 45.12], [0.12, 3.55, 44.89], [2.29, 3.27, 44.77], [1.72, 10.09, 44.35], [4.69, 6.03, 43.73], [4.11, 0.54, 43.56], [0.45, 7.85, 42.93], [0.15, 3.31, 42.7], [2.31, 3.04, 42.58], [2.85, 7.32, 42.37], [2.49, 10.81, 42.14], [5.8, 1.61, 42.01], [6.18, 5.1, 41.78], [5.63, 9.37, 41.57], [3.47, 9.1, 41.46], [3.78, 4.57, 41.23], [0.94, 0.48, 40.46], [1.41, 6.31, 40.4], [5.23, 2.23, 39.63], [5.53, 9.2, 39.41], [3.37, 8.93, 39.29], [2.82, 1.7, 39.09], [3.19, 5.19, 38.85], [6.52, 7.49, 38.72], [6.15, 10.98, 38.49], [0.05, 3.76, 38.29], [2.21, 3.48, 38.17], [1.91, 10.46, 37.93], [4.73, 6.37, 37.17], [4.27, 0.7, 37.11], [0.45, 8.13, 36.35], [0.15, 3.59, 36.12], [2.31, 3.32, 36.0], [2.85, 7.6, 35.8], [2.49, 11.09, 35.56], [5.8, 1.88, 35.43], [6.18, 5.37, 35.2], [5.63, 9.65, 34.99], [3.47, 9.38, 34.88], [3.78, 4.84, 34.65], [0.78, 0.63, 34.01], [1.35, 6.66, 33.83], [5.07, 2.56, 33.19], [5.62, 9.44, 32.79], [3.45, 9.15, 32.68], [2.72, 1.9, 32.55], [3.03, 5.38, 32.27], [0.06, 7.86, 32.03], [6.2, 11.25, 31.86], [6.54, 3.94, 31.75], [2.03, 3.66, 31.57], [2.07, 11.0, 31.77], [4.99, 6.31, 31.06], [4.37, 1.25, 30.76], [6.51, 3.76, 29.54], [2.01, 3.34, 29.45], [5.48, 2.12, 28.76], [5.91, 5.61, 28.76], [3.82, 4.26, 28.0]], "largest_force_eV_per_A": 0.032}, "notes_on_the_results": {"warnings": ["Ag₂SiS₃'s bare levels, and so the dipole, are those of its partly filled plane, and may be far from a real surface's. So may the line-up, where the crystals hardly bond."]}, "run_times": ["structure search with the learned potential PET-MAD and D3 (216 atoms): 393 s on 16 vCPUs (Intel Xeon).", "r²SCAN+rVV10 potentials and edges of a bulk crystal in our DFT code, 2 runs (18 to 24 atoms): 10 to 13 s each on 16 vCPUs (AMD EPYC).", "HSE06 band edges of a bulk crystal in our DFT code (18 atoms): 8 s on 16 vCPUs (AMD EPYC).", "HSE06 band edges of a bulk crystal in our DFT code (24 atoms): 30 s on 60 vCPUs (AMD EPYC).", "r²SCAN+rVV10 relaxation of a slab in our DFT code, 5 runs (72 to 216 atoms): 57 to 3,614 s each on 16 vCPUs (AMD EPYC, Intel Xeon).", "r²SCAN+rVV10 single point of a slab in our DFT code, 5 runs (72 to 216 atoms): 29 to 191 s each on 16 vCPUs (AMD EPYC)."]}